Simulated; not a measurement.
{"series": "On bare monoclinic ZrO₂(-111), HL hands one L to one Zr atom, while the rest of it bonds to an O atom", "what_changes": "the ligand L", "about": "These values are gathered from the members' own records, and the series may have further members that aren't given here. A pair of members is compared in the methods that have both. The methods disagree on it if two put it in opposite orders, each by more than any stated margin, and it's otherwise too close to tell if one is within that margin. Signs are counted likewise. A percentage is null where the mean size is within the margin. Agreement between methods doesn't show that they're right.", "quantities": [{"quantity": "the largest rise on the whole way from the reactants to the products, any desorption included, in eV", "methods_and_checks": ["A model of a step in thermal atomic layer etching. Materials and reagents are varied systematically, so this pair needn't be a known or workable etch. A star marks what is bound to the surface. Each gas is the one written molecule, though some would condense or form dimers, as those of Al and Ga do strongly. Plane-wave PAW DFT on slabs in the DFT code, with no zero-point terms. A learned potential proposed the structures, r²SCAN+rVV10 converged them, and any other method is a single point on those. This sort of step hasn't been checked against measurements on surfaces. RPBE has no dispersion term, so can put a state that dispersion binds, as it does a large adsorbed molecule, far too high. The methods' agreement is therefore also counted without it. A search with twice the effort and another seed led DFT to a highest saddle or a product over 0.1 eV lower in 8 of 28 repeated cases (by up to 1.19 eV), and to another sort of outcome in 3. On bare oxides alone, it found a lower one in 4 of 7."], "members": [{"member": "acac", "note": "O* + Hacac → O–H* + acac*. acac is acetylacetonate. H goes to a bridging O of the same Zr atom. A path with no barrier was found. The rise from the adsorbed complex is unknown."}, {"member": "acnac", "note": "O* + Hacnac → O–H* + acnac*. acnac is 4-iminopent-2-en-2-olate. H goes to a bridging O of the same Zr atom. Its own record lists a doubt. It counts from the gas bound at another site.", "r²SCAN+rVV10": 0.41, "HSE06-D3(BJ)": 0.41, "rev-vdW-DF2": 0.42, "RPBE": 0.55, "ωB97M-V": 0.49}, {"member": "hfac", "note": "O* + Hhfac → O–H* + hfac*. hfac is hexafluoroacetylacetonate. H goes to a bridging O of the same Zr atom. No saddle was found on its path.", "r²SCAN+rVV10": 0.0}, {"member": "tfac", "note": "O* + Htfac → O–H* + tfac*. tfac is trifluoroacetylacetonate. H goes to a bridging O of the same Zr atom. A path with no barrier was found. The rise from the adsorbed complex is unknown."}]}, {"quantity": "the adsorption energy, in eV", "methods_and_checks": ["A model of a step in thermal atomic layer etching. Materials and reagents are varied systematically, so this pair needn't be a known or workable etch. A star marks what is bound to the surface. Each gas is the one written molecule, though some would condense or form dimers, as those of Al and Ga do strongly. Plane-wave PAW DFT on slabs in the DFT code, with no zero-point terms. A learned potential proposed the structures, r²SCAN+rVV10 converged them, and any other method is a single point on those. This sort of step hasn't been checked against measurements on surfaces. RPBE has no dispersion term, so can put a state that dispersion binds, as it does a large adsorbed molecule, far too high. The methods' agreement is therefore also counted without it. A search with twice the effort and another seed led DFT to a highest saddle or a product over 0.1 eV lower in 8 of 28 repeated cases (by up to 1.19 eV), and to another sort of outcome in 3. On bare oxides alone, it found a lower one in 4 of 7."], "members": [{"member": "acac", "note": "O* + Hacac → O–H* + acac*. acac is acetylacetonate.", "r²SCAN+rVV10": -1.67, "HSE06-D3(BJ)": -1.68, "rev-vdW-DF2": -1.4, "RPBE": -0.01, "ωB97M-V": -1.78}, {"member": "acnac", "note": "O* + Hacnac → O–H* + acnac*. acnac is 4-iminopent-2-en-2-olate. Its own record lists a doubt.", "r²SCAN+rVV10": -2.09, "HSE06-D3(BJ)": -2.14, "rev-vdW-DF2": -1.8, "RPBE": -0.34, "ωB97M-V": -2.2}, {"member": "tfac", "note": "O* + Htfac → O–H* + tfac*. tfac is trifluoroacetylacetonate. ", "r²SCAN+rVV10": -1.42, "HSE06-D3(BJ)": -1.37, "rev-vdW-DF2": -1.11, "RPBE": 0.28, "ωB97M-V": -1.54}], "agreement": {"margin": 0.03, "all methods but RPBE": {"on_each_member's_sign": {"agree": 3, "disagree": 0}, "on_each_pair's_order": {"agree": 3, "disagree": 0}}, "all methods": {"on_each_member's_sign": {"agree": 1, "disagree": 1, "too_close_to_tell": 1}, "on_each_pair's_order": {"agree": 3, "disagree": 0}}, "HSE06-D3(BJ) against r²SCAN+rVV10": {"on_each_member's_sign": {"agree": 3, "disagree": 0}, "on_each_pair's_order": {"agree": 3, "disagree": 0}, "mean_difference": -0.00333, "mean_absolute_difference_as_percent_of_the_mean_size": 2.1, "mean_absolute_difference_in_changes_between_members_as_percent_of_their_mean_size": 14.9}, "rev-vdW-DF2 against r²SCAN+rVV10": {"on_each_member's_sign": {"agree": 3, "disagree": 0}, "on_each_pair's_order": {"agree": 3, "disagree": 0}, "mean_difference": 0.29, "mean_absolute_difference_as_percent_of_the_mean_size": 16.8, "mean_absolute_difference_in_changes_between_members_as_percent_of_their_mean_size": 6.0}, "ωB97M-V against r²SCAN+rVV10": {"on_each_member's_sign": {"agree": 3, "disagree": 0}, "on_each_pair's_order": {"agree": 3, "disagree": 0}, "mean_difference": -0.113, "mean_absolute_difference_as_percent_of_the_mean_size": 6.6, "mean_absolute_difference_in_changes_between_members_as_percent_of_their_mean_size": 1.5}, "RPBE against r²SCAN+rVV10": {"on_each_member's_sign": {"agree": 1, "disagree": 1, "too_close_to_tell": 1}, "on_each_pair's_order": {"agree": 3, "disagree": 0}, "mean_difference": 1.7, "mean_absolute_difference_as_percent_of_the_mean_size": 98.6, "mean_absolute_difference_in_changes_between_members_as_percent_of_their_mean_size": 13.4}}}, {"quantity": "the reaction energy, in eV", "methods_and_checks": ["A model of a step in thermal atomic layer etching. Materials and reagents are varied systematically, so this pair needn't be a known or workable etch. A star marks what is bound to the surface. Each gas is the one written molecule, though some would condense or form dimers, as those of Al and Ga do strongly. Plane-wave PAW DFT on slabs in the DFT code, with no zero-point terms. A learned potential proposed the structures, r²SCAN+rVV10 converged them, and any other method is a single point on those. This sort of step hasn't been checked against measurements on surfaces. RPBE has no dispersion term, so can put a state that dispersion binds, as it does a large adsorbed molecule, far too high. The methods' agreement is therefore also counted without it. A search with twice the effort and another seed led DFT to a highest saddle or a product over 0.1 eV lower in 8 of 28 repeated cases (by up to 1.19 eV), and to another sort of outcome in 3. On bare oxides alone, it found a lower one in 4 of 7."], "members": [{"member": "acac", "note": "O* + Hacac → O–H* + acac*. acac is acetylacetonate. The surface after is in the lowest form that was found with the ligand on that atom, and not the path's own. The surface's own O may have changed sites or bonds in it.", "r²SCAN+rVV10": -2.66, "rev-vdW-DF2": -2.25, "RPBE": -0.78, "HSE06-D3(BJ)": -2.64, "ωB97M-V": -2.87}, {"member": "acnac", "note": "O* + Hacnac → O–H* + acnac*. acnac is 4-iminopent-2-en-2-olate. The surface after is in the lowest form that was found with the ligand on that atom, and not the path's own. The surface's own O may have changed sites or bonds in it. Its own record lists a doubt.", "r²SCAN+rVV10": -2.37, "rev-vdW-DF2": -1.97, "RPBE": -0.4, "HSE06-D3(BJ)": -2.46, "ωB97M-V": -2.55}, {"member": "hfac", "note": "O* + Hhfac → O–H* + hfac*. hfac is hexafluoroacetylacetonate. The surface after is in the lowest form that was found with the ligand on that atom, and not the path's own. The surface's own O may have changed sites or bonds in it.", "r²SCAN+rVV10": -3.04, "rev-vdW-DF2": -2.51, "RPBE": -0.78, "HSE06-D3(BJ)": -2.89, "ωB97M-V": -3.2}, {"member": "tfac", "note": "O* + Htfac → O–H* + tfac*. tfac is trifluoroacetylacetonate. The surface after is in the lowest form that was found with the ligand on that atom, and not the path's own. The surface's own O may have changed sites or bonds in it.", "r²SCAN+rVV10": -2.8, "rev-vdW-DF2": -2.34, "RPBE": -0.86, "HSE06-D3(BJ)": -2.75, "ωB97M-V": -2.99}], "agreement": {"margin": 0.03, "all methods but RPBE": {"on_each_member's_sign": {"agree": 4, "disagree": 0}, "on_each_pair's_order": {"agree": 6, "disagree": 0}}, "all methods": {"on_each_member's_sign": {"agree": 4, "disagree": 0}, "on_each_pair's_order": {"agree": 4, "disagree": 1, "too_close_to_tell": 1}}, "rev-vdW-DF2 against r²SCAN+rVV10": {"on_each_member's_sign": {"agree": 4, "disagree": 0}, "on_each_pair's_order": {"agree": 6, "disagree": 0}, "mean_difference": 0.45, "mean_absolute_difference_as_percent_of_the_mean_size": 16.6, "mean_absolute_difference_in_changes_between_members_as_percent_of_their_mean_size": 20.5}, "HSE06-D3(BJ) against r²SCAN+rVV10": {"on_each_member's_sign": {"agree": 4, "disagree": 0}, "on_each_pair's_order": {"agree": 6, "disagree": 0}, "mean_difference": 0.0325, "mean_absolute_difference_as_percent_of_the_mean_size": 2.9, "mean_absolute_difference_in_changes_between_members_as_percent_of_their_mean_size": 34.9}, "ωB97M-V against r²SCAN+rVV10": {"on_each_member's_sign": {"agree": 4, "disagree": 0}, "on_each_pair's_order": {"agree": 6, "disagree": 0}, "mean_difference": -0.185, "mean_absolute_difference_as_percent_of_the_mean_size": 6.8, "mean_absolute_difference_in_changes_between_members_as_percent_of_their_mean_size": 7.4}, "RPBE against r²SCAN+rVV10": {"on_each_member's_sign": {"agree": 4, "disagree": 0}, "on_each_pair's_order": {"agree": 4, "disagree": 1, "too_close_to_tell": 1}, "mean_difference": 2.01, "mean_absolute_difference_as_percent_of_the_mean_size": 74.1, "mean_absolute_difference_in_changes_between_members_as_percent_of_their_mean_size": 54.4}}}]}